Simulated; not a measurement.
{"formula": "Ca4AlGe3", "space_group": "Pmm2", "property": "orbital make-up of the electronic states", "method": {"name": "r²SCAN, with Löwdin's projections of the states", "program": "our DFT code", "known_error": "In our tests on 61 crystals, our DFT code and VASP agreed within 0.05 eV on a centre and 1 point on a share nine times in ten, but another choice of orbitals often changes a share by 10 to 60% of itself, and typically moves a centre by 0.1 eV, or by 0.3 for an early metal's d and 0.7 for a metal's p."}, "notes": ["Our DFT code projects the states on free atoms' orbitals, made orthogonal by Löwdin's method, and our own script averages over energy, so counts and shares are approximate.", "A shell's centre is the mean energy of the middle 80% of its filled states, over all its element's atoms, and its marks are the means around their 10% and 90% points. Its count includes its share of the bonds, so a formally empty shell has one too.", "Energies are from the Fermi level, and states are counted down to −17 eV. A shell may have gaps between its marks, so its centre is a mean and needn't be a level. Weight in a distant band can pull a mark far out, and the centre too.", "Densities of states are of both spins, and are converged to about 5%, except beside narrow peaks and in dips. Those at the Fermi level are averaged over about 0.1 eV, so beside a steep edge they take in its tail.", "The rest of the states lies in shells that aren't named, such as most elements' outer s, or in no orbital, as between the atoms. Most metals' empty p shells aren't projected on, so their neighbours' counts and shares take in part of that weight.", "The empty d shell of Ca is projected on for the shares, and not for the counts.", "The d shell of Ca is wide enough to take in part of the neighbours' states, so its weight at the Fermi level can be too high."], "values": {"filled_shells": {"Al 3p": {"electrons_per_atom": 2.8, "centre_eV": -1.91, "lower_mark_eV": -6.5, "upper_mark_eV": -0.5}, "Ge 4s": {"electrons_per_atom": 1.6, "centre_eV": -8.52, "lower_mark_eV": -10.7, "upper_mark_eV": -4.7}, "Ge 4p": {"electrons_per_atom": 3.7, "centre_eV": -2.42, "lower_mark_eV": -5.3, "upper_mark_eV": -0.9}}, "states_at_the_fermi_level_per_eV_per_atom": 0.23, "mean_states_per_eV_per_atom_in_ranges_from_the_fermi_level": {"−1.5 to 0 eV": 0.43, "−0.3 to 0 eV": 0.2, "0 to 0.3 eV": 0.29, "0 to 1.5 eV": 0.51}, "shares_at_the_fermi_level_percent": {"Ca 3d": 48, "Ge 4p": 24, "Al 3p": 18, "Ge 4s": 2, "the rest": 8}, "states_at_the_fermi_level_per_eV_per_atom_of_its_element": {"Ca 3d": 0.23, "Al 3p": 0.34, "Ge 4s": 0.014, "Ge 4p": 0.15}}, "structure": {"cell": {"a": 4.095, "b": 4.558, "c": 10.928}, "sites": [["Ca", "1a", 0, 0, 0], ["Ca", "1b", 0, 0.5, 0.4903], ["Ca", "1c", 0.5, 0, 0.2687], ["Ca", "1d", 0.5, 0.5, 0.772], ["Al", "1a", 0, 0, 0.6972], ["Ge", "1b", 0, 0.5, 0.2065], ["Ge", "1c", 0.5, 0, 0.5555], ["Ge", "1d", 0.5, 0.5, 0.0604]], "relaxed_in": "r²SCAN", "starting_structure": "a guess, made by putting other elements into a structure that a learned potential had relaxed, and scaling its cell"}, "ground_state": {"method": "r²SCAN", "program": "our DFT code", "energy_above_hull_meV_per_atom": 15, "magnetic_order": "none"}, "notes_on_the_results": {"notes": ["Within 1.5 eV of the Fermi level the density of states, per eV and atom and averaged over about 0.1 eV, is highest (0.66) at the lower end of that range. Within 1.5 eV of the Fermi level it is lowest (0.19) at −0.20 eV."]}, "run_times": {"this_property": ["Our DFT code, r²SCAN single point with density of states, 2 runs (8 atoms, 288 k-points, 1,440-point k-mesh for the density of states): 33 to 34 s each on 16 vCPUs (AMD EPYC).", "Of these, the runs added for the analysis of the shells (methods run: r²SCAN) used 9.1 vCPU-minutes.", "Of these, the runs added for the analysis of the Fermi level (methods run: r²SCAN) used 8.8 vCPU-minutes.", "A calculation may also rest on runs that weren't added for it."]}}